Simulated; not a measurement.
{"material": "P2₁/c Co₂Al₉(101) on Pmn2₁ Cu₂HgSiSe₄(110)", "family": "metals on semiconductors and insulators", "design": {"substrate": "Cu2HgSiSe4", "film": "Co2Al9", "fit": 1}, "method": "One abrupt interface between two stoichiometric slabs in vacuum, at 0 K, with the film strained to the substrate. Indices are on the axes of each space group's standard setting. Each crystal was relaxed beforehand in r²SCAN+rVV10 in VASP. The learned potential PET-MAD ranked its faces and endings, and with D3 chose the arrangement, and but for magnetic metals and some other magnets set the film's thinning and inner displacements and each slab's far face, which DFT holds as they are. r²SCAN+rVV10 in our DFT code (PAW, 480 eV, dipole correction) relaxed up to 6 Å on each side of the interface, and the same atoms of each slab alone, for up to three pairs of endings. The values are those of the pair with the highest work of separation less the cost of its two cuts, which is the potential's less what the bare slabs gain in DFT. Band edges are those of the unstrained bulk crystals in HSE06, plus any spin–orbit shift from r²SCAN in VASP, lined up by the atoms' potentials in each slab's middle, and followed to the interface along any field there.", "check_against_measurements": {"summary": "The barriers were compared with published measurements on 249 pairs, whatever face was measured and with a pair's two barriers related by its measured gap, and were 0.45 eV off for electrons and 0.53 for holes (root mean square), with the largest misses on wide gaps. Their differences between two substrates under one metal beat predicting none, though for electrons only narrowly without the gaps of over 5 eV, but those between two metals on one substrate didn't: they were 0.44 eV off against 0.38, though 70% of those measured at 0.2 eV or more had the right sign. The works were compared with those of 62 pairs, mostly from liquid drops on ceramics or glass and then raised by 28% (the median by which the solid metals' calculated surface energies exceed their liquids' measured surface tensions), and were 0.76 J/m² too high on average, most of all on nitrides, SiC and diamond, and their differences were worse than predicting none (1.04 against 0.54 J/m²). The dipole is unchecked. Where two metals' barriers were calculated to differ by 0.65 eV or more, the measured difference was typically a third of that, so a ranking of metals is the calculation's, and may not hold in real contacts. The 25 electron barriers that were calculated at 0.6 eV or less, with 1.5 eV or more for holes, were 0.5 eV too low on average. About a fifth of the library was added after this comparison: most of its magnets, ordered alloys and semimetals, every crystal of over 24 atoms, and those with Pr, Nd or a noble gas. Eleven electron barriers with those metals, seven of them Cr's, were then 0.77 eV off, or 0.43 without Cr on BN, which was 2.2 eV too low. Three more were stopped unfinished.", "properties": {"electron barrier": {"bar": "missed, with an error in a change of substrate of 0.63 eV, against a bar of 0.40 and 1.31 for predicting no change", "least_change_taken_as_resolved": "0.65 eV"}, "hole barrier": {"bar": "missed, with an error in a change of substrate of 0.80 eV, against a bar of 0.40 and 1.71 for predicting no change", "least_change_taken_as_resolved": "0.8 eV"}}, "failed": {"a barrier's change between two metals on one substrate": "an error of 0.44 eV, against a bar of 0.40 and 0.38 for predicting no change", "work of separation": "an error in a change of 1.04 J/m², against a bar of 0.45 and 0.54 for predicting no change"}}, "known_limit": "Against measurements of liquid metals on crystals with a gap, this method's works of separation did worse than predicting no change. They are those of ideal, clean faces, and can be many times the measured ones, above all on diamond, SiC and nitrides.", "warnings": ["Spin–orbit coupling may close or invert Cu₂HgSiSe₄'s gap, which these edges don't allow for, so they may be out by a few tenths of an eV.", "Nothing tests how far the two crystals would react in time, or whether this interface could be grown. Other faces, endings or oxygen contents can give very different values."], "caution": "Some of these results are doubtful; see the notes after them.", "substrate": {"formula": "Cu2HgSiSe4", "space_group": "Pmn2_1", "lattice_lengths_A": [8.003, 6.772, 6.574], "face": "(110)", "cells_in_the_ending": 1, "outer_planes_before_relaxing": "HgSe, CuSe at 0.4 Å, CuSe at 1.3 Å, SiSe at 1.8 Å", "on_the_relaxed_bare_face": "each element's outermost atom lies at a depth of 0.0 Å for Se, 0.7 Å for Hg, 1.1 Å for Cu and 1.7 Å for Si", "hse06_gap_eV": 1.04, "r2scan_rvv10_gap_without_spin_orbit_coupling_eV": 0.31, "spin_orbit_coupling_included": true, "bare_ionisation_energy_eV": 5.38, "bare_electron_affinity_eV": 4.34}, "film": {"formula": "Co2Al9", "space_group": "P2_1/c", "lattice_lengths_A": [6.127, 6.216, 8.448], "face": "(101)", "cells_in_the_ending": 1, "outer_planes_before_relaxing": "CoAl, Al₂ at 0.4 Å, Al₂ at 0.7 Å, Al₂ at 1.1 Å", "on_the_relaxed_bare_face": "each element's outermost atom lies at a depth of 0.0 Å for Co and 0.0 Å for Al", "note": "The lattice lengths are the unstrained crystal's, and the bare levels the strained film's.", "bare_work_function_eV": 4.23}, "fit": "2 cells of Co₂Al₉(101) on 2 of Cu₂HgSiSe₄(110), with [010] along [1-11], in 137.8 Å² and 270 atoms; the film is strained by +5.0% and −2.9% in the plane and −0.5% along its normal", "values": {"electron_barrier_eV": 0.01, "hole_barrier_eV": 1.03, "work_of_separation_J_per_m2": 1.08, "shortest_distance_across_A": 2.34, "interface_dipole_eV": -0.13}, "standard_errors": {"electron_barrier_eV": 0.2, "hole_barrier_eV": 0.2, "interface_dipole_eV": 0.2}, "definitions": {"electron_barrier_eV": "The substrate's conduction edge less the Fermi level.", "hole_barrier_eV": "The Fermi level less the substrate's valence edge.", "work_of_separation_J_per_m2": "The energy to part the interface into two relaxed slabs, with the film still strained.", "shortest_distance_across_A": "The shortest distance between an atom of the substrate and one of the film.", "interface_dipole_eV": "How far joining raises the film's levels against the substrate's, from where a common vacuum level puts them.", "standard_errors": "Rough allowances for tied endings, a field in a slab, charge in r²SCAN's bands or a semimetal's gap on the k-mesh. They aren't statistical, and leave out the method's own error."}, "search": ["the learned potential PET-MAD, with D3's dispersion, relaxed 96 placings of 3 pairs of endings, and has a work of separation of 1.26 J/m² for this one", "Cu₂HgSiSe₄ ends, before relaxing and in one cell of its face, in HgSe, CuSe at 0.4 Å, CuSe at 1.3 Å, SiSe at 1.8 Å", "Co₂Al₉ ends, before relaxing and in one cell of its face, in CoAl, Al₂ at 0.4 Å, Al₂ at 0.7 Å, Al₂ at 1.1 Å"], "other_endings": ["in the same DFT with Co₂Al₉ ending in Al, CoAl at 0.5 Å, Al₂ at 0.8 Å, Al₂ at 1.2 Å, which ranks 0.11 J/m² behind: electron barrier 0.11 eV, hole barrier 0.93 eV, dipole −0.22 eV and work of separation 0.97 J/m², with a bare work function of 4.23 eV for Co₂Al₉ and Co–Se nearest across (its joined cell's furthest atom, of Se, moved 1.03 Å; less sure, for charge in r²SCAN's own bands)", "in the same DFT with Co₂Al₉ ending in Co, Al at 0.5 Å, CoAl at 1.0 Å, Al₂ at 1.3 Å, which ranks 0.37 J/m² behind: electron barrier 0.04 eV, hole barrier 1.00 eV, dipole −0.05 eV and work of separation 0.85 J/m², with a bare work function of 4.34 eV for Co₂Al₉ and Al–Cu nearest across (its joined cell's furthest atom, of Hg, moved 1.42 Å; less sure, for charge in r²SCAN's own bands, a rearranged joined cell, a rearranged bare slab and the start of a reaction or of mixing)"], "bonding": "shortest distance across 2.34 Å (Co–Se, the film's atom first); contacts within 1.17 times their covalent radii and 0.7 Å of both atoms' shortest: Co–Se 2.2 per nm² at 2.34–2.56 Å, Al–Se 4.4 per nm² at 2.41–2.75 Å, Al–Cu 7.3 per nm² at 2.44–2.60 Å, Co–Cu 1.5 per nm² at 2.47–2.89 Å, Co–Hg 1.5 per nm² at 2.53–2.55 Å, Al–Hg 2.9 per nm² at 2.70–2.95 Å", "structure": {"cell_A": [[6.574, 10.484, 0.0], [-6.574, 10.484, 0.0], [0.0, 0.0, 50.4]], "symbols": "Hg Se Cu Se Cu Se Si Se Se Si Se Cu Se Cu Se Hg Hg Se Cu Se Cu Se Si Se Se Si Se Cu Se Cu Se Hg Hg Se Cu Se Cu Se Si Se Se Si Se Cu Se Cu Se Hg Hg Se Cu Se Cu Se Si Se Se Si Se Cu Se Cu Se Hg Hg Se Cu Se Cu Se Si Se Se Si Se Cu Se Cu Se Hg Hg Se Cu Se Cu Se Si Se Se Si Se Cu Se Cu Se Hg Hg Se Cu Se Cu Se Si Se Se Si Se Cu Se Cu Se Hg Hg Se Cu Se Cu Se Si Se Se Si Se Cu Se Cu Se Hg Hg Se Cu Se Cu Se Si Se Se Si Se Cu Se Cu Se Hg Hg Se Cu Se Cu Se Si Se Se Si Se Cu Se Cu Se Hg Al Co Al Al Al Al Al Al Al Al Co Al Co Al Al Al Al Al Al Al Al Co Al Co Al Al Al Al Al Al Al Al Co Al Co Al Al Al Al Al Al Al Al Co Al Co Al Al Al Al Al Al Al Al Co Al Co Al Al Al Al Al Al Al Al Co Al Co Al Al Al Al Al Al Al Al Co Al Co Al Al Al Al Al Al Al Al Co Al Co Al Al Al Al Al Al Al Al Co Al Co Al Al Al Al Al Al Al Al Co", "substrate_atoms": 160, "positions_from_the_learned_potential_A": [[6.31, 10.17, 7.23], [3.85, 9.75, 6.58], [-3.42, 11.71, 7.66], [0.99, 1.95, 7.09], [-0.33, 6.21, 8.47], [-2.5, 16.74, 7.68], [3.35, 8.3, 8.28], [1.03, 8.16, 8.36], [-2.18, 13.25, 8.91], [0.1, 2.55, 9.1], [1.03, 4.6, 9.46], [-3.12, 15.39, 9.52], [4.19, 9.03, 10.31], [0.02, 9.26, 10.25], [0.64, 1.05, 10.77], [-3.27, 11.55, 10.72], [-0.01, 15.97, 11.77], [-2.67, 15.97, 11.78], [3.29, 7.77, 12.16], [0.91, 8.0, 12.19], [0.01, 1.87, 12.93], [-2.38, 12.42, 13.16], [-3.23, 14.53, 13.48], [1.05, 3.91, 13.64], [4.33, 8.8, 14.05], [0.05, 8.66, 14.21], [-5.67, 10.77, 14.53], [-3.28, 10.84, 14.76], [-2.38, 15.19, 15.5], [0.01, 4.94, 15.53], [0.62, 7.23, 15.91], [3.28, 7.22, 15.92], [-0.01, 11.6, 16.94], [-2.67, 11.59, 16.95], [-3.28, 13.88, 17.33], [0.91, 3.63, 17.36], [0.01, 7.98, 18.1], [4.2, 8.05, 18.33], [3.34, 10.15, 18.65], [1.05, 10.01, 18.81], [-2.24, 14.91, 19.22], [0.05, 4.29, 19.38], [0.91, 6.4, 19.7], [3.29, 6.46, 19.93], [-2.38, 10.82, 20.67], [0.01, 0.57, 20.7], [0.62, 2.85, 21.08], [-3.3, 13.33, 21.09], [-0.01, 17.71, 22.11], [3.91, 7.22, 22.11], [3.29, 9.5, 22.5], [0.91, 9.74, 22.53], [0.01, 3.61, 23.27], [-2.38, 14.16, 23.5], [3.34, 5.78, 23.82], [1.05, 5.64, 23.98], [-2.24, 10.54, 24.39], [0.05, 10.4, 24.55], [0.91, 2.02, 24.87], [-3.28, 12.57, 25.1], [-2.38, 16.93, 25.84], [0.01, 6.68, 25.87], [0.59, 8.98, 26.3], [3.24, 8.93, 26.22], [0.07, 13.26, 27.31], [-2.61, 13.3, 27.27], [-3.31, 15.55, 27.59], [0.92, 5.42, 27.62], [0.03, 9.63, 28.6], [4.19, 9.63, 28.67], [-3.2, 11.85, 28.93], [-5.48, 11.65, 29.07], [-2.23, 16.76, 29.35], [-0.04, 6.16, 29.58], [1.05, 8.12, 30.21], [3.53, 8.18, 30.77], [-2.27, 12.68, 30.87], [0.45, 1.43, 31.39], [0.28, 4.17, 30.7], [-3.2, 15.46, 31.4], [-0.27, 10.17, 7.23], [-2.73, 9.75, 6.58], [3.16, 11.71, 7.66], [0.99, 12.44, 7.09], [-0.33, 16.69, 8.47], [-2.5, 6.26, 7.68], [-3.23, 8.3, 8.28], [1.03, 18.64, 8.36], [4.4, 13.25, 8.91], [0.1, 13.03, 9.1], [1.03, 15.08, 9.46], [3.46, 15.39, 9.52], [-2.38, 9.03, 10.31], [0.02, 19.74, 10.25], [0.64, 11.54, 10.77], [3.31, 11.55, 10.72], [-0.01, 5.49, 11.77], [-2.67, 5.48, 11.78], [-3.28, 7.77, 12.16], [0.91, 18.49, 12.19], [0.01, 12.36, 12.93], [4.2, 12.42, 13.16], [3.34, 14.53, 13.48], [1.05, 14.39, 13.64], [-2.24, 8.8, 14.05], [0.05, 19.15, 14.21], [0.91, 10.77, 14.53], [3.29, 10.84, 14.76], [-2.38, 4.71, 15.5], [0.01, 15.42, 15.53], [0.62, 17.71, 15.91], [-3.3, 7.22, 15.92], [-0.01, 1.12, 16.94], [3.91, 11.59, 16.95], [3.29, 13.88, 17.33], [0.91, 14.11, 17.36], [0.01, 18.47, 18.1], [-2.38, 8.05, 18.33], [-3.23, 10.15, 18.65], [-5.53, 10.01, 18.81], [-2.24, 4.43, 19.22], [0.05, 14.77, 19.38], [0.91, 16.88, 19.7], [-3.28, 6.46, 19.93], [4.2, 10.82, 20.67], [0.01, 11.05, 20.7], [0.62, 13.33, 21.08], [3.28, 13.33, 21.09], [-0.01, 7.23, 22.11], [-2.67, 7.22, 22.11], [-3.28, 9.5, 22.5], [-5.67, 9.74, 22.53], [0.01, 14.09, 23.27], [4.2, 14.16, 23.5], [-3.23, 5.78, 23.82], [1.05, 16.12, 23.98], [4.33, 10.54, 24.39], [-6.52, 10.4, 24.55], [0.91, 12.51, 24.87], [3.29, 12.57, 25.1], [-2.38, 6.44, 25.84], [0.01, 17.16, 25.87], [0.63, 19.45, 26.28], [-3.29, 8.93, 26.25], [0.04, 2.9, 27.27], [3.93, 13.29, 27.37], [-3.17, 5.09, 27.86], [0.99, 15.83, 27.57], [0.02, 20.04, 28.56], [-2.38, 9.75, 28.82], [3.43, 11.75, 29.01], [1.11, 11.68, 29.2], [-2.22, 6.69, 29.34], [0.07, 16.56, 29.5], [0.84, 18.55, 30.29], [-3.12, 9.34, 31.22], [4.51, 11.94, 31.1], [0.24, 12.45, 31.32], [0.75, 14.93, 30.99], [3.48, 15.12, 30.91], [1.26, 4.55, 43.82], [-0.16, 6.3, 43.09], [1.07, 13.62, 43.03], [0.35, 8.57, 42.82], [-2.91, 14.65, 42.64], [-1.44, 12.49, 42.41], [2.19, 6.68, 42.42], [-5.03, 12.91, 42.17], [-2.43, 5.94, 42.34], [-0.47, 4.21, 41.86], [-1.21, 10.17, 41.82], [-3.54, 10.66, 41.66], [-2.58, 16.3, 40.95], [-0.1, 6.67, 40.79], [1.92, 4.59, 40.4], [1.06, 13.88, 40.3], [3.78, 14.5, 40.14], [-1.89, 14.11, 40.11], [-1.46, 11.47, 39.81], [-0.59, 2.33, 39.78], [-4.29, 12.38, 39.54], [-0.41, 4.67, 39.44], [-2.01, 6.32, 38.96], [-0.31, 13.21, 38.48], [-2.91, 15.96, 38.44], [-0.07, 15.55, 38.19], [0.72, 6.37, 38.14], [1.27, 3.79, 37.81], [2.08, 13.85, 37.74], [-1.82, 4.15, 37.53], [-2.61, 13.29, 37.51], [-0.68, 11.25, 37.12], [-4.66, 12.05, 37.12], [-0.46, 1.98, 36.65], [0.45, 7.7, 36.16], [-0.25, 13.71, 36.15], [-1.58, 6.44, 35.83], [-2.5, 15.5, 35.88], [-3.04, 11.18, 35.47], [1.11, 5.54, 35.49], [1.69, 2.96, 35.24], [-0.89, 9.42, 35.09], [-1.25, 3.79, 34.86], [-0.65, 11.74, 34.7], [-2.07, 13.51, 34.25], [2.81, 4.58, 33.81], [0.02, 7.46, 33.56], [2.83, 6.96, 33.44], [0.71, 13.34, 33.56], [-2.17, 5.62, 33.23], [-1.44, 16.17, 33.5], [-2.02, 10.91, 32.87], [0.53, 4.77, 33.02], [-4.2, 12.96, 32.64], [-1.43, 3.39, 32.38], [4.54, 9.8, 43.82], [3.13, 11.54, 43.09], [-2.22, 8.38, 43.03], [3.63, 13.81, 42.82], [0.37, 19.89, 42.64], [1.85, 17.73, 42.41], [5.48, 11.92, 42.42], [-1.75, 18.16, 42.17], [0.86, 11.18, 42.34], [2.81, 9.46, 41.86], [2.07, 15.41, 41.82], [-0.25, 15.9, 41.66], [-5.86, 11.06, 40.95], [3.19, 11.91, 40.79], [5.2, 9.83, 40.4], [-2.22, 8.64, 40.3], [0.49, 9.26, 40.14], [-5.18, 8.87, 40.11], [1.83, 16.71, 39.81], [2.69, 7.57, 39.78], [-1.01, 17.62, 39.54], [2.88, 9.92, 39.44], [1.28, 11.57, 38.96], [-3.6, 7.97, 38.48], [-6.19, 10.72, 38.44], [-3.36, 10.31, 38.19], [4.01, 11.61, 38.14], [4.56, 9.03, 37.81], [-1.2, 8.61, 37.74], [1.47, 9.43, 37.49], [0.67, 18.58, 37.48], [2.61, 16.52, 37.13], [-1.4, 17.31, 37.11], [2.82, 7.3, 36.65], [3.76, 12.93, 36.16], [-3.56, 8.49, 36.09], [1.7, 11.66, 35.71], [-5.67, 10.34, 35.7], [0.28, 16.37, 35.64], [4.35, 10.71, 35.36], [4.92, 8.11, 35.08], [2.48, 14.68, 35.14], [1.97, 9.06, 34.77], [-3.9, 6.52, 34.67], [1.05, 18.61, 34.24], [6.07, 9.8, 33.8], [3.43, 12.68, 33.65], [-0.27, 1.66, 33.69], [-2.74, 8.25, 33.43], [0.94, 10.78, 32.99], [-4.84, 10.36, 32.88], [1.2, 16.06, 33.13], [3.8, 9.9, 32.65], [-0.87, 18.55, 32.2], [1.72, 8.67, 32.36]], "relaxed_positions_A": [[6.31, 10.17, 7.23], [3.85, 9.75, 6.58], [-3.42, 11.71, 7.66], [0.99, 1.95, 7.09], [-0.33, 6.21, 8.47], [-2.5, 16.74, 7.68], [3.35, 8.3, 8.28], [1.03, 8.16, 8.36], [-2.18, 13.25, 8.91], [0.1, 2.55, 9.1], [1.03, 4.6, 9.46], [-3.12, 15.39, 9.52], [4.19, 9.03, 10.31], [0.02, 9.26, 10.25], [0.64, 1.05, 10.77], [-3.27, 11.55, 10.72], [-0.01, 15.97, 11.77], [-2.67, 15.97, 11.78], [3.29, 7.77, 12.16], [0.91, 8.0, 12.19], [0.01, 1.87, 12.93], [-2.38, 12.42, 13.16], [-3.23, 14.53, 13.48], [1.05, 3.91, 13.64], [4.33, 8.8, 14.05], [0.05, 8.66, 14.21], [-5.67, 10.77, 14.53], [-3.28, 10.84, 14.76], [-2.38, 15.19, 15.5], [0.01, 4.94, 15.53], [0.62, 7.23, 15.91], [3.28, 7.22, 15.92], [-0.01, 11.6, 16.94], [-2.67, 11.59, 16.95], [-3.28, 13.88, 17.33], [0.91, 3.63, 17.36], [0.01, 7.98, 18.1], [4.2, 8.05, 18.33], [3.34, 10.15, 18.65], [1.05, 10.01, 18.81], [-2.24, 14.91, 19.22], [0.05, 4.29, 19.38], [0.91, 6.4, 19.7], [3.29, 6.46, 19.93], [-2.38, 10.82, 20.67], [0.01, 0.57, 20.7], [0.62, 2.85, 21.08], [-3.3, 13.33, 21.09], [-0.01, 17.71, 22.11], [3.91, 7.22, 22.11], [3.29, 9.5, 22.5], [0.91, 9.74, 22.53], [0.01, 3.61, 23.27], [-2.38, 14.16, 23.5], [3.34, 5.78, 23.82], [1.05, 5.64, 23.98], [-2.24, 10.54, 24.39], [0.05, 10.4, 24.55], [0.91, 2.02, 24.87], [-3.28, 12.57, 25.1], [-2.38, 16.93, 25.84], [0.01, 6.68, 25.87], [0.59, 8.98, 26.29], [3.24, 8.94, 26.24], [0.07, 13.31, 27.31], [-2.61, 13.31, 27.27], [-3.3, 15.55, 27.6], [0.94, 5.44, 27.61], [0.06, 9.65, 28.59], [4.2, 9.62, 28.64], [-3.18, 11.87, 28.96], [-5.47, 11.67, 29.09], [-2.22, 16.75, 29.36], [-0.02, 6.2, 29.58], [1.06, 8.15, 30.21], [3.53, 8.07, 30.84], [-2.2, 12.67, 30.9], [0.48, 1.45, 31.41], [0.32, 4.22, 30.71], [-3.27, 15.46, 31.4], [-0.27, 10.17, 7.23], [-2.73, 9.75, 6.58], [3.16, 11.71, 7.66], [0.99, 12.44, 7.09], [-0.33, 16.69, 8.47], [-2.5, 6.26, 7.68], [-3.23, 8.3, 8.28], [1.03, 18.64, 8.36], [4.4, 13.25, 8.91], [0.1, 13.03, 9.1], [1.03, 15.08, 9.46], [3.46, 15.39, 9.52], [-2.38, 9.03, 10.31], [0.02, 19.74, 10.25], [0.64, 11.54, 10.77], [3.31, 11.55, 10.72], [-0.01, 5.49, 11.77], [-2.67, 5.48, 11.78], [-3.28, 7.77, 12.16], [0.91, 18.49, 12.19], [0.01, 12.36, 12.93], [4.2, 12.42, 13.16], [3.34, 14.53, 13.48], [1.05, 14.39, 13.64], [-2.24, 8.8, 14.05], [0.05, 19.15, 14.21], [0.91, 10.77, 14.53], [3.29, 10.84, 14.76], [-2.38, 4.71, 15.5], [0.01, 15.42, 15.53], [0.62, 17.71, 15.91], [-3.3, 7.22, 15.92], [-0.01, 1.12, 16.94], [3.91, 11.59, 16.95], [3.29, 13.88, 17.33], [0.91, 14.11, 17.36], [0.01, 18.47, 18.1], [-2.38, 8.05, 18.33], [-3.23, 10.15, 18.65], [-5.53, 10.01, 18.81], [-2.24, 4.43, 19.22], [0.05, 14.77, 19.38], [0.91, 16.88, 19.7], [-3.28, 6.46, 19.93], [4.2, 10.82, 20.67], [0.01, 11.05, 20.7], [0.62, 13.33, 21.08], [3.28, 13.33, 21.09], [-0.01, 7.23, 22.11], [-2.67, 7.22, 22.11], [-3.28, 9.5, 22.5], [-5.67, 9.74, 22.53], [0.01, 14.09, 23.27], [4.2, 14.16, 23.5], [-3.23, 5.78, 23.82], [1.05, 16.12, 23.98], [4.33, 10.54, 24.39], [-6.52, 10.4, 24.55], [0.91, 12.51, 24.87], [3.29, 12.57, 25.1], [-2.38, 6.44, 25.84], [0.01, 17.16, 25.87], [0.66, 19.44, 26.25], [-3.25, 8.97, 26.33], [0.06, 2.92, 27.3], [3.96, 13.31, 27.35], [-3.17, 5.11, 27.85], [0.99, 15.85, 27.56], [0.03, 20.07, 28.5], [-2.36, 9.75, 28.85], [3.46, 11.75, 28.98], [1.14, 11.71, 29.12], [-2.21, 6.7, 29.33], [0.09, 16.58, 29.51], [0.83, 18.6, 30.28], [-3.23, 9.33, 31.28], [4.53, 11.92, 31.07], [0.43, 12.48, 31.26], [0.83, 14.94, 30.96], [3.57, 15.06, 30.83], [1.25, 4.54, 43.91], [-0.17, 6.29, 43.17], [1.06, 13.61, 43.11], [0.34, 8.56, 42.9], [-2.92, 14.64, 42.72], [-1.45, 12.47, 42.49], [2.18, 6.67, 42.5], [-5.04, 12.9, 42.25], [-2.43, 5.92, 42.42], [-0.48, 4.2, 41.94], [-1.22, 10.15, 41.9], [-3.55, 10.65, 41.74], [-2.58, 16.29, 41.03], [-0.11, 6.66, 40.87], [1.91, 4.58, 40.48], [1.06, 13.87, 40.39], [3.77, 14.49, 40.22], [-1.9, 14.1, 40.19], [-1.47, 11.46, 39.89], [-0.6, 2.32, 39.86], [-4.3, 12.37, 39.62], [-0.41, 4.66, 39.52], [-2.02, 6.31, 39.04], [-0.32, 13.2, 38.56], [-2.92, 15.95, 38.52], [-0.08, 15.54, 38.27], [0.71, 6.36, 38.22], [1.26, 3.78, 37.89], [2.08, 13.84, 37.82], [-1.8, 4.16, 37.58], [-2.62, 13.28, 37.59], [-0.68, 11.25, 37.19], [-4.68, 12.03, 37.18], [-0.48, 1.96, 36.7], [0.44, 7.69, 36.22], [-0.25, 13.69, 36.21], [-1.6, 6.43, 35.83], [-2.51, 15.48, 35.94], [-3.06, 11.14, 35.54], [1.1, 5.51, 35.53], [1.67, 2.92, 35.27], [-0.89, 9.4, 35.15], [-1.27, 3.76, 34.89], [-0.66, 11.72, 34.78], [-2.07, 13.47, 34.3], [2.81, 4.52, 33.86], [0.03, 7.44, 33.58], [2.82, 6.92, 33.48], [0.65, 13.32, 33.57], [-2.24, 5.55, 33.23], [-1.47, 16.08, 33.5], [-2.03, 10.85, 32.95], [0.51, 4.72, 33.07], [-4.18, 12.94, 32.65], [-1.42, 3.39, 32.4], [4.54, 9.78, 43.91], [3.12, 11.53, 43.17], [-2.22, 8.37, 43.11], [3.63, 13.8, 42.9], [0.37, 19.88, 42.72], [1.84, 17.72, 42.49], [5.47, 11.91, 42.5], [-1.75, 18.14, 42.25], [0.85, 11.17, 42.42], [2.81, 9.44, 41.94], [2.07, 15.4, 41.9], [-0.26, 15.89, 41.74], [-5.87, 11.05, 41.03], [3.18, 11.9, 40.87], [5.19, 9.82, 40.48], [-2.23, 8.62, 40.39], [0.48, 9.25, 40.22], [-5.19, 8.86, 40.19], [1.82, 16.7, 39.89], [2.69, 7.56, 39.86], [-1.01, 17.61, 39.62], [2.87, 9.9, 39.52], [1.27, 11.55, 39.04], [-3.6, 7.96, 38.56], [-6.2, 10.71, 38.52], [-3.37, 10.3, 38.27], [4.0, 11.6, 38.22], [4.55, 9.02, 37.89], [-1.21, 8.6, 37.82], [1.48, 9.43, 37.52], [0.65, 18.55, 37.57], [2.6, 16.51, 37.2], [-1.43, 17.3, 37.21], [2.81, 7.28, 36.69], [3.76, 12.92, 36.24], [-3.6, 8.47, 36.16], [1.7, 11.67, 35.68], [-5.72, 10.28, 35.8], [0.25, 16.37, 35.71], [4.33, 10.71, 35.37], [4.91, 8.05, 35.11], [2.42, 14.65, 35.19], [1.94, 9.03, 34.78], [-3.93, 6.49, 34.72], [1.03, 18.6, 34.28], [6.03, 9.78, 33.87], [3.42, 12.71, 33.65], [-0.3, 1.65, 33.71], [-2.75, 8.21, 33.51], [0.92, 10.77, 32.96], [-4.88, 10.39, 32.98], [1.14, 16.02, 33.16], [3.77, 9.87, 32.67], [-0.9, 18.52, 32.26], [1.71, 8.65, 32.4]], "largest_force_eV_per_A": 0.031}, "notes_on_the_results": {"warnings": ["The Fermi level has reached r²SCAN's own conduction band, whose carriers hold it back, so the barriers are less sure. The edges are read just behind the relaxed atoms.", "The joined cell has rearranged, moving an atom of Cu in Cu₂HgSiSe₄ by 1.5 Å, and another search could end elsewhere."]}, "run_times": ["structure search with the learned potential PET-MAD and D3 (270 atoms): 1,138 s on 16 vCPUs (AMD EPYC).", "r²SCAN+rVV10 potentials and edges of a bulk crystal in our DFT code (16 atoms): 11 s on 16 vCPUs (AMD EPYC).", "HSE06 band edges of a bulk crystal in our DFT code (16 atoms): 12 s on 16 vCPUs (AMD EPYC).", "r²SCAN+rVV10 relaxation of a slab in our DFT code, 7 runs (110 to 270 atoms): 105 to 2,637 s each on 16 vCPUs (AMD EPYC, Intel Xeon).", "r²SCAN+rVV10 single point of a slab in our DFT code, 4 runs (160 to 270 atoms): 217 to 2,032 s each on 60 vCPUs (AMD EPYC, Intel Xeon).", "r²SCAN+rVV10 single point of a slab in our DFT code, 3 runs (110 atoms): 110 to 492 s each on 16 vCPUs (AMD EPYC, Intel Xeon)."]}